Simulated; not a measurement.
{"material": "P6₃/mmc YCuO₂(11-20) on P4/nmm PrOI(001)", "family": "junctions of semiconductors and insulators", "design": {"substrate": "PrOI", "film": "YCuO2", "fit": 1}, "method": "One abrupt interface between two stoichiometric slabs in vacuum, at 0 K, with the film strained to the substrate. Indices are on the axes of each space group's standard setting. Each crystal was relaxed beforehand in r²SCAN+rVV10 in VASP. The learned potential PET-MAD ranked its faces and endings, and with D3 chose the arrangement, and but for magnetic metals and some other magnets set the film's thinning and inner displacements and each slab's far face, which DFT holds as they are. r²SCAN+rVV10 in our DFT code (PAW, 480 eV, dipole correction) relaxed up to 6 Å on each side of the interface, and the same atoms of each slab alone, for up to three pairs of endings. The values are those of the pair with the highest work of separation less the cost of its two cuts, which is the potential's less what the bare slabs gain in DFT. Band edges are those of the unstrained bulk crystals in HSE06, plus any spin–orbit shift from r²SCAN in VASP, lined up by the atoms' potentials in each slab's middle, and followed to the interface along any field there.", "check_against_measurements": {"summary": "The valence offsets were compared with published measurements on 103 pairs, whatever face was measured, and the conduction offsets on 40, many of them derived from measured gaps. They were 0.91 and 0.93 eV off (root mean square). Half of the valence offsets were within 0.38 eV, but 19 missed by over 1 eV, and the worst by 3.9 eV. Sorted afterwards, those with a face that is said to be made neutral by a partly filled plane, or with a warning of a field, did no better than predicting no change, and those with a gap of over 6 eV were about 1.2 eV off. The work and the dipole are unchecked. About a fifth of the library was added after this comparison: most of its magnets, ordered alloys and semimetals, every crystal of over 24 atoms, and those with Pr, Nd or a noble gas.", "properties": {"valence offset": {"bar": "missed, with a mean error in a change of 0.92 eV, against a bar of 0.35 and 1.76 for predicting no change", "least_change_taken_as_resolved": "0.95 eV"}, "conduction offset": {"bar": "missed, with a mean error in a change of 0.70 eV, against a bar of 0.35 and 1.42 for predicting no change", "least_change_taken_as_resolved": "0.95 eV"}}}, "warnings": ["The 4f electrons of Pr are held in the core, as for a trivalent atom, by pslibrary's PAW files with an added f projector that was set by agreement with VASP.", "In real PrOI, 4f levels can lie inside this gap, which may then be narrower by over 1 eV, with a higher valence edge, and neither code has them.", "Nothing tests how far the two crystals would react in time, or whether this interface could be grown. Other faces, endings or oxygen contents can give very different values."], "substrate": {"formula": "PrOI", "space_group": "P4/nmm", "lattice_lengths_A": [4.105, 4.105, 9.232], "face": "(001)", "cells_in_the_ending": 1, "outer_planes_before_relaxing": "I, Pr at 1.9 Å", "on_the_relaxed_bare_face": "each element's outermost atom lies at a depth of 0.0 Å for I, 1.9 Å for Pr and 3.1 Å for O", "hse06_gap_eV": 4.32, "r2scan_rvv10_gap_without_spin_orbit_coupling_eV": 4.03, "spin_orbit_coupling_included": true, "bare_ionisation_energy_eV": 6.76, "bare_electron_affinity_eV": 2.44}, "film": {"formula": "YCuO2", "space_group": "P6_3/mmc", "lattice_lengths_A": [3.519, 3.519, 11.347], "face": "(11-20)", "cells_in_the_ending": 1, "outer_planes_before_relaxing": "Y₂Cu₂O₄, Y₂Cu₂O₄ at 1.8 Å", "on_the_relaxed_bare_face": "each element's outermost atom lies at a depth of 0.0 Å for O, 0.0 Å for Y and 0.1 Å for Cu", "note": "The lattice lengths are the unstrained crystal's, and the bare levels the strained film's.", "hse06_gap_eV": 3.93, "r2scan_rvv10_gap_without_spin_orbit_coupling_eV": 2.94, "spin_orbit_coupling_included": true, "bare_ionisation_energy_eV": 4.67, "bare_electron_affinity_eV": 0.74}, "fit": "1 cell of YCuO₂(11-20) on 4 of PrOI(001), with [1-100] along [110], in 67.4 Å² and 136 atoms; the film is strained by +2.3% and −4.8% in the plane and +0.6% along its normal", "values": {"valence_offset_eV": 2.31, "conduction_offset_eV": 1.92, "work_of_separation_J_per_m2": 0.31, "shortest_distance_across_A": 3.32, "interface_dipole_eV": 0.21, "alignment": "staggered (type II), with the lower conduction edge in PrOI and the higher valence edge in YCuO₂"}, "standard_errors": {}, "definitions": {"valence_offset_eV": "The film's valence edge less the substrate's.", "conduction_offset_eV": "The film's conduction edge less the substrate's.", "work_of_separation_J_per_m2": "The energy to part the interface into two relaxed slabs, with the film still strained.", "shortest_distance_across_A": "The shortest distance between an atom of the substrate and one of the film.", "interface_dipole_eV": "How far joining raises the film's levels against the substrate's, from where a common vacuum level puts them."}, "search": ["the learned potential PET-MAD, with D3's dispersion, relaxed 32 placings, and has a work of separation of 0.45 J/m² for this one", "PrOI ends, before relaxing and in one cell of its face, in I, Pr at 1.9 Å", "YCuO₂ ends, before relaxing and in one cell of its face, in Y₂Cu₂O₄, Y₂Cu₂O₄ at 1.8 Å", "the potential has no spin, and was given La in place of Pr"], "other_endings": [], "bonding": "shortest distance across 3.32 Å (Y–I, the film's atom first); contacts within 1.17 times their covalent radii and 0.7 Å of both atoms' shortest: Y–I 3.0 per nm² at 3.32–3.33 Å", "structure": {"cell_A": [[4.105, 4.105, 0.0], [-8.209, 8.209, 0.0], [0.0, 0.0, 50.4]], "symbols": "I Pr O O Pr I I Pr O O Pr I I Pr O O Pr I I Pr O O Pr I I Pr O O Pr I I Pr O O Pr I I Pr O O Pr I I Pr O O Pr I Y Y Cu Cu O O O O Y Y Cu Cu O O O O Y Y Cu Cu O O O O Y Y Cu Cu O O O O Y Y Cu Cu O O O O Y Y Cu Cu O O O O Y Y Cu Cu O O O O Y Y Cu Cu O O O O Y Y Cu Cu O O O O Y Y Cu Cu O O O O Y Y Cu Cu O O O O", "substrate_atoms": 48, "positions_from_the_learned_potential_A": [[-2.05, 4.1, 7.04], [-4.1, 6.15, 8.98], [-4.1, 4.1, 10.18], [-2.05, 6.15, 10.18], [-2.05, 4.1, 11.4], [-4.1, 6.16, 13.28], [-2.05, 4.1, 16.4], [-4.1, 6.16, 18.28], [-4.1, 4.11, 19.52], [-2.06, 6.15, 19.51], [-2.05, 4.11, 20.7], [-4.11, 6.15, 22.65], [-2.05, 8.21, 7.04], [-4.1, 10.26, 8.98], [-4.1, 8.21, 10.18], [-2.05, 10.26, 10.18], [-2.05, 8.21, 11.4], [-4.1, 10.26, 13.28], [-2.05, 8.21, 16.4], [-4.1, 10.26, 18.28], [-4.1, 8.2, 19.52], [-6.15, 6.16, 19.52], [-2.05, 8.21, 20.7], [-4.1, 10.26, 22.67], [-6.15, 8.21, 7.04], [0.0, 2.05, 8.98], [-8.2, 8.21, 10.18], [-6.15, 10.26, 10.18], [-6.16, 8.21, 11.4], [0.0, 2.05, 13.28], [-6.16, 8.21, 16.4], [0.0, 2.05, 18.28], [0.0, 0.0, 19.52], [2.05, 2.05, 19.52], [-6.16, 8.21, 20.7], [-0.0, 2.05, 22.65], [2.05, 4.1, 7.04], [0.0, 6.15, 8.98], [0.0, 4.1, 10.18], [2.06, 6.15, 10.18], [2.05, 4.1, 11.4], [0.0, 6.16, 13.28], [2.05, 4.1, 16.4], [0.0, 6.16, 18.28], [0.0, 4.1, 19.51], [-2.05, 2.05, 19.52], [2.05, 4.11, 20.7], [-0.02, 6.14, 22.66], [-4.14, 6.08, 43.35], [-0.03, 1.98, 43.35], [0.73, 6.85, 43.23], [-4.9, 9.44, 43.23], [-0.55, 8.11, 43.36], [-3.63, 8.16, 43.35], [2.05, 2.5, 43.36], [1.99, 5.57, 43.35], [-2.09, 8.13, 41.77], [2.02, 4.03, 41.77], [-1.47, 4.65, 41.69], [-6.81, 7.52, 41.68], [-2.73, 5.96, 41.72], [-5.55, 6.2, 41.73], [0.08, 0.57, 41.72], [-0.16, 3.39, 41.72], [-4.14, 6.08, 39.91], [-0.04, 1.98, 39.91], [0.64, 6.76, 39.94], [-4.81, 9.52, 39.94], [-0.67, 8.04, 39.93], [-3.51, 8.23, 39.93], [2.11, 2.61, 39.93], [1.92, 5.46, 39.93], [-2.09, 8.13, 38.17], [2.02, 4.03, 38.17], [-1.42, 4.7, 38.17], [-6.86, 7.47, 38.17], [-2.72, 5.98, 38.17], [-5.57, 6.19, 38.17], [0.06, 0.55, 38.17], [-0.13, 3.42, 38.17], [-4.14, 6.08, 36.4], [-0.04, 1.98, 36.4], [0.63, 6.75, 36.4], [-4.81, 9.52, 36.4], [-0.67, 8.03, 36.4], [-3.51, 8.24, 36.4], [2.11, 2.6, 36.4], [1.92, 5.47, 36.4], [-2.09, 8.13, 34.63], [2.02, 4.03, 34.63], [-1.42, 4.7, 34.63], [-6.86, 7.47, 34.63], [-2.72, 5.98, 34.63], [-5.57, 6.19, 34.63], [0.06, 0.55, 34.63], [-0.13, 3.42, 34.63], [-4.14, 6.08, 32.86], [-0.04, 1.98, 32.86], [0.63, 6.75, 32.86], [-4.81, 9.52, 32.86], [-0.67, 8.03, 32.86], [-3.51, 8.24, 32.86], [2.11, 2.6, 32.86], [1.92, 5.47, 32.86], [-2.09, 8.13, 31.09], [2.02, 4.03, 31.09], [-1.42, 4.7, 31.09], [-6.86, 7.47, 31.09], [-2.72, 5.98, 31.09], [-5.57, 6.19, 31.09], [0.06, 0.55, 31.09], [-0.13, 3.42, 31.09], [-4.15, 6.09, 29.33], [-0.03, 1.98, 29.33], [0.65, 6.77, 29.33], [-4.81, 9.52, 29.32], [-0.65, 8.04, 29.35], [-3.51, 8.24, 29.34], [2.11, 2.61, 29.34], [1.92, 5.47, 29.34], [-2.07, 8.12, 27.48], [2.01, 4.04, 27.48], [-1.48, 4.64, 27.56], [-6.83, 7.5, 27.57], [-2.73, 5.96, 27.53], [-5.56, 6.2, 27.53], [0.08, 0.56, 27.54], [-0.16, 3.39, 27.53], [-4.15, 6.1, 25.87], [-0.03, 1.97, 25.87], [0.72, 6.85, 26.04], [-4.87, 9.46, 26.07], [-0.54, 8.11, 25.93], [-3.63, 8.18, 25.96], [2.05, 2.49, 25.95], [1.99, 5.58, 25.94]], "relaxed_positions_A": [[-2.05, 4.1, 7.04], [-4.1, 6.15, 8.98], [-4.1, 4.1, 10.18], [-2.05, 6.15, 10.18], [-2.05, 4.1, 11.4], [-4.1, 6.16, 13.28], [-2.05, 4.1, 16.4], [-4.1, 6.16, 18.28], [-4.11, 4.11, 19.46], [-2.06, 6.16, 19.46], [-2.05, 4.1, 20.64], [-4.1, 6.16, 22.52], [-2.05, 8.21, 7.04], [-4.1, 10.26, 8.98], [-4.1, 8.21, 10.18], [-2.05, 10.26, 10.18], [-2.05, 8.21, 11.4], [-4.1, 10.26, 13.28], [-2.05, 8.21, 16.4], [-4.1, 10.26, 18.28], [-4.1, 8.21, 19.46], [-6.15, 6.16, 19.46], [-2.05, 8.21, 20.65], [-4.09, 10.27, 22.54], [-6.15, 8.21, 7.04], [0.0, 2.05, 8.98], [-8.2, 8.21, 10.18], [-6.15, 10.26, 10.18], [-6.16, 8.21, 11.4], [0.0, 2.05, 13.28], [-6.16, 8.21, 16.4], [0.0, 2.05, 18.28], [0.0, 0.01, 19.46], [2.05, 2.05, 19.46], [-6.16, 8.21, 20.65], [-0.0, 2.05, 22.52], [2.05, 4.1, 7.04], [0.0, 6.15, 8.98], [0.0, 4.1, 10.18], [2.06, 6.15, 10.18], [2.05, 4.1, 11.4], [0.0, 6.16, 13.28], [2.05, 4.1, 16.4], [0.0, 6.16, 18.28], [-0.0, 4.1, 19.46], [-2.05, 2.05, 19.46], [2.05, 4.11, 20.65], [-0.01, 6.14, 22.53], [-4.14, 6.09, 43.29], [-0.03, 1.98, 43.29], [0.73, 6.85, 43.17], [-4.89, 9.44, 43.17], [-0.55, 8.11, 43.3], [-3.63, 8.17, 43.29], [2.05, 2.5, 43.3], [1.99, 5.58, 43.29], [-2.09, 8.14, 41.71], [2.02, 4.04, 41.71], [-1.47, 4.65, 41.62], [-6.81, 7.52, 41.62], [-2.73, 5.97, 41.66], [-5.55, 6.21, 41.66], [0.08, 0.57, 41.66], [-0.15, 3.39, 41.66], [-4.14, 6.09, 39.85], [-0.03, 1.98, 39.85], [0.64, 6.76, 39.88], [-4.81, 9.52, 39.88], [-0.66, 8.04, 39.87], [-3.51, 8.24, 39.87], [2.11, 2.61, 39.87], [1.92, 5.46, 39.87], [-2.09, 8.14, 38.11], [2.02, 4.04, 38.11], [-1.42, 4.71, 38.11], [-6.86, 7.47, 38.11], [-2.72, 5.98, 38.11], [-5.56, 6.19, 38.11], [0.06, 0.55, 38.11], [-0.13, 3.42, 38.11], [-4.14, 6.09, 36.34], [-0.03, 1.98, 36.34], [0.64, 6.76, 36.34], [-4.81, 9.52, 36.34], [-0.66, 8.03, 36.34], [-3.51, 8.25, 36.34], [2.12, 2.6, 36.34], [1.93, 5.47, 36.34], [-2.09, 8.14, 34.57], [2.02, 4.04, 34.57], [-1.42, 4.71, 34.57], [-6.86, 7.47, 34.57], [-2.72, 5.98, 34.57], [-5.56, 6.19, 34.57], [0.06, 0.55, 34.57], [-0.13, 3.42, 34.57], [-4.14, 6.09, 32.8], [-0.03, 1.98, 32.8], [0.64, 6.76, 32.79], [-4.81, 9.52, 32.8], [-0.66, 8.03, 32.8], [-3.51, 8.25, 32.8], [2.12, 2.6, 32.8], [1.93, 5.47, 32.8], [-2.09, 8.14, 31.03], [2.02, 4.04, 31.02], [-1.42, 4.71, 31.02], [-6.86, 7.47, 31.02], [-2.72, 5.98, 31.03], [-5.56, 6.19, 31.03], [0.06, 0.55, 31.02], [-0.13, 3.42, 31.03], [-4.14, 6.09, 29.28], [-0.03, 1.98, 29.28], [0.65, 6.77, 29.24], [-4.82, 9.51, 29.23], [-0.66, 8.04, 29.26], [-3.51, 8.24, 29.25], [2.12, 2.61, 29.26], [1.92, 5.47, 29.26], [-2.07, 8.13, 27.42], [2.01, 4.04, 27.42], [-1.49, 4.63, 27.48], [-6.81, 7.53, 27.5], [-2.73, 5.97, 27.47], [-5.56, 6.2, 27.48], [0.08, 0.56, 27.48], [-0.15, 3.4, 27.47], [-4.15, 6.1, 25.84], [-0.03, 1.98, 25.84], [0.76, 6.88, 25.92], [-4.92, 9.4, 25.92], [-0.54, 8.12, 25.83], [-3.62, 8.18, 25.84], [2.06, 2.5, 25.84], [1.99, 5.58, 25.83]], "largest_force_eV_per_A": 0.046}, "run_times": ["structure search with the learned potential PET-MAD and D3 (136 atoms): 173 s on 16 vCPUs (AMD EPYC).", "r²SCAN+rVV10 potentials and edges of a bulk crystal in our DFT code, 2 runs (6 to 8 atoms): 6 to 8 s each on 16 vCPUs (AMD EPYC, Intel Xeon).", "HSE06 band edges of a bulk crystal in our DFT code (6 atoms): 26 s on 16 vCPUs (AMD EPYC).", "HSE06 band edges of a bulk crystal in our DFT code (8 atoms): 12 s on 16 vCPUs (AMD EPYC).", "r²SCAN+rVV10 relaxation of a slab in our DFT code, 3 runs (48 to 136 atoms): 86 to 2,466 s each on 16 vCPUs (Intel Xeon).", "r²SCAN+rVV10 single point of a slab in our DFT code, 3 runs (48 to 136 atoms): 93 to 170 s each on 16 vCPUs (Intel Xeon)."]}